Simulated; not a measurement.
{"material": "P-3m1 SnSe₂(0001) on F-43m GaN(111)A", "family": "junctions of semiconductors and insulators", "design": {"substrate": "GaN F-43m", "film": "SnSe2", "fit": 1}, "method": "One abrupt interface between two stoichiometric slabs in vacuum, at 0 K, with the film strained to the substrate. Indices are on the axes of each space group's standard setting. Each crystal was relaxed beforehand in r²SCAN+rVV10 in VASP. The learned potential PET-MAD ranked its faces and endings, and with D3 chose the arrangement, and but for magnetic metals and some other magnets set the film's thinning and inner displacements and each slab's far face, which DFT holds as they are. r²SCAN+rVV10 in our DFT code (PAW, 480 eV, dipole correction) relaxed up to 6 Å on each side of the interface, and the same atoms of each slab alone, for up to three pairs of endings. The values are those of the pair with the highest work of separation less the cost of its two cuts, which is the potential's less what the bare slabs gain in DFT. Band edges are those of the unstrained bulk crystals in HSE06, plus any spin–orbit shift from r²SCAN in VASP, lined up by the atoms' potentials in each slab's middle, and followed to the interface along any field there.", "check_against_measurements": {"summary": "The valence offsets were compared with published measurements on 103 pairs, whatever face was measured, and the conduction offsets on 40, many of them derived from measured gaps. They were 0.91 and 0.93 eV off (root mean square). Half of the valence offsets were within 0.38 eV, but 19 missed by over 1 eV, and the worst by 3.9 eV. Sorted afterwards, those with a face that is said to be made neutral by a partly filled plane, or with a warning of a field, did no better than predicting no change, and those with a gap of over 6 eV were about 1.2 eV off. The work and the dipole are unchecked. About a fifth of the library was added after this comparison: most of its magnets, ordered alloys and semimetals, every crystal of over 24 atoms, and those with Pr, Nd or a noble gas.", "properties": {"valence offset": {"bar": "missed, with a mean error in a change of 0.92 eV, against a bar of 0.35 and 1.76 for predicting no change", "least_change_taken_as_resolved": "0.95 eV"}, "conduction offset": {"bar": "missed, with a mean error in a change of 0.70 eV, against a bar of 0.35 and 1.42 for predicting no change", "least_change_taken_as_resolved": "0.95 eV"}}}, "known_limit": "Our DFT code often warns that a k-mesh, which is shifted off Γ, lacks the crystal's symmetry. For 107 bulk crystals with that warning, the HSE06 gaps were within 0.1 eV of VASP's. Its effect on the slabs is untested.", "warnings": ["Nothing tests how far the two crystals would react in time, or whether this interface could be grown. Other faces, endings or oxygen contents can give very different values."], "caution": "Some of these results are doubtful; see the notes after them.", "substrate": {"formula": "GaN", "space_group": "F-43m", "lattice_lengths_A": [4.497, 4.497, 4.497], "face": "(111)A", "cells_in_the_ending": 4, "outer_planes_before_relaxing": "N, Ga₄ at 1.9 Å, N₄ at 2.6 Å", "on_the_relaxed_bare_face": "each element's outermost atom lies at a depth of 0.0 Å for N and 1.1 Å for Ga", "hse06_gap_eV": 3.0, "r2scan_rvv10_gap_without_spin_orbit_coupling_eV": 2.14, "spin_orbit_coupling_included": true, "bare_ionisation_energy_eV": 7.61, "bare_electron_affinity_eV": 4.6}, "film": {"formula": "SnSe2", "space_group": "P-3m1", "lattice_lengths_A": [3.835, 3.835, 6.22], "face": "(0001)", "cells_in_the_ending": 1, "outer_planes_before_relaxing": "Se, Sn at 1.6 Å", "on_the_relaxed_bare_face": "each element's outermost atom lies at a depth of 0.0 Å for Se and 1.6 Å for Sn", "note": "The lattice lengths are the unstrained crystal's, and the bare levels the strained film's.", "hse06_gap_eV": 1.27, "r2scan_rvv10_gap_without_spin_orbit_coupling_eV": 0.89, "spin_orbit_coupling_included": true, "bare_ionisation_energy_eV": 6.26, "bare_electron_affinity_eV": 4.99}, "fit": "3 cells of SnSe₂(0001) on 4 of GaN(111)A, with [01-10] along [10-1], in 35.0 Å² and 108 atoms; the film is strained by −4.2% and −4.2% in the plane and +4.1% along its normal", "values": {"valence_offset_eV": 1.78, "conduction_offset_eV": 0.04, "work_of_separation_J_per_m2": 0.76, "shortest_distance_across_A": 1.8, "interface_dipole_eV": 0.43, "alignment": "between types I and II, as the two conduction edges are nearly level"}, "standard_errors": {"valence_offset_eV": 0.15, "conduction_offset_eV": 0.15, "interface_dipole_eV": 0.15}, "definitions": {"valence_offset_eV": "The film's valence edge less the substrate's.", "conduction_offset_eV": "The film's conduction edge less the substrate's.", "work_of_separation_J_per_m2": "The energy to part the interface into two relaxed slabs, with the film still strained.", "shortest_distance_across_A": "The shortest distance between an atom of the substrate and one of the film.", "interface_dipole_eV": "How far joining raises the film's levels against the substrate's, from where a common vacuum level puts them.", "standard_errors": "Rough allowances for tied endings, a field in a slab, charge in r²SCAN's bands or a semimetal's gap on the k-mesh. They aren't statistical, and leave out the method's own error."}, "search": ["the learned potential PET-MAD, with D3's dispersion, relaxed 32 placings of 2 pairs of endings, and has a work of separation of 0.92 J/m² for this one", "GaN(111)A is made neutral by a partly filled outer plane, and ends, before relaxing and in 4 cells of its face, in N, Ga₄ at 1.9 Å, N₄ at 2.6 Å", "SnSe₂ ends, before relaxing and in one cell of its face, in Se, Sn at 1.6 Å"], "other_endings": ["in the same DFT with GaN ending in Ga₃, N₄ at 0.6 Å, Ga₄ at 2.6 Å, which ranks 0.56 J/m² behind: valence offset +0.31 eV, conduction offset −1.42 eV, dipole +1.13 eV and work of separation 0.59 J/m², with a bare ionisation energy of 5.45 eV for GaN and Se–Ga nearest across (its joined cell's furthest atom, of Ga, moved 0.23 Å; less sure, for a field in a slab, next to no gap in the joined cell and states deep in a bare slab's gap)"], "bonding": "shortest distance across 1.80 Å (Se–N, the film's atom first); contacts within 1.17 times their covalent radii and 0.7 Å of both atoms' shortest: Se–N 2.9 per nm² at 1.80 Å, Sn–N 2.9 per nm² at 2.13 Å, Se–Ga 5.7 per nm² at 2.45 Å", "structure": {"cell_A": [[6.359, 0.0, 0.0], [-3.18, 5.507, 0.0], [0.0, 0.0, 60.48]], "symbols": "N N N Ga Ga Ga Ga N N N N Ga Ga Ga Ga N N N N Ga Ga Ga Ga N N N N Ga Ga Ga Ga N N N N Ga Ga Ga Ga N N N N Ga Ga Ga Ga N N N N Ga Ga Ga Ga N N N N Ga Ga Ga Ga N N N N Ga Ga Ga Ga N Se Sn Se Se Sn Se Se Sn Se Se Sn Se Se Sn Se Se Sn Se Se Sn Se Se Sn Se Se Sn Se Se Sn Se Se Sn Se Se Sn Se", "substrate_atoms": 72, "positions_from_the_learned_potential_A": [[4.75, 2.77, 7.13], [3.18, 5.47, 7.13], [1.62, 2.77, 7.13], [0.0, 3.42, 7.75], [1.38, 1.04, 7.74], [3.18, 3.67, 7.68], [4.99, 1.04, 7.75], [0.0, 3.69, 9.68], [1.61, 0.91, 9.68], [3.18, 3.67, 9.7], [4.75, 0.91, 9.68], [1.61, 4.58, 10.32], [3.18, 1.86, 10.32], [-1.61, 4.58, 10.31], [0.0, 1.84, 10.34], [1.59, 4.59, 12.27], [3.18, 1.84, 12.27], [-1.59, 4.59, 12.27], [-0.0, 1.84, 12.27], [0.0, 0.0, 12.92], [-1.59, 2.75, 12.92], [3.18, 0.0, 12.92], [1.59, 2.75, 12.92], [0.0, 0.0, 14.86], [-1.59, 2.75, 14.86], [3.18, 0.0, 14.86], [1.59, 2.75, 14.86], [1.59, 0.92, 15.51], [-0.0, 3.67, 15.51], [4.77, 0.92, 15.51], [3.18, 3.67, 15.51], [1.59, 0.92, 17.46], [-0.0, 3.67, 17.46], [4.77, 0.92, 17.46], [3.18, 3.67, 17.46], [3.18, 1.84, 18.11], [1.59, 4.59, 18.11], [-0.0, 1.84, 18.11], [-1.59, 4.59, 18.11], [3.18, 1.84, 20.05], [1.59, 4.59, 20.05], [-0.0, 1.84, 20.05], [-1.59, 4.59, 20.05], [-1.59, 2.75, 20.7], [-0.0, 0.0, 20.7], [1.59, 2.75, 20.7], [3.18, 0.0, 20.7], [-1.59, 2.75, 22.65], [-0.0, 0.0, 22.65], [1.59, 2.75, 22.65], [3.18, 0.0, 22.65], [-0.0, 3.67, 23.3], [1.59, 0.92, 23.3], [3.18, 3.67, 23.3], [4.77, 0.92, 23.3], [0.01, 3.67, 25.26], [1.58, 0.91, 25.27], [3.18, 3.66, 25.26], [4.77, 0.93, 25.27], [1.6, 4.59, 25.85], [3.16, 1.83, 25.88], [-1.59, 4.58, 25.86], [-0.0, 1.84, 25.89], [1.62, 4.6, 27.81], [3.14, 1.82, 27.87], [-1.59, 4.56, 27.85], [-0.0, 1.86, 27.89], [0.01, 0.01, 28.44], [4.74, 2.73, 28.46], [0.01, 5.48, 28.39], [1.58, 2.79, 28.54], [1.62, 3.3, 30.38], [-0.17, 2.25, 53.35], [1.95, 2.25, 51.73], [0.88, 0.42, 50.1], [-0.18, 2.25, 46.92], [1.94, 2.25, 45.29], [0.88, 0.41, 43.66], [-0.18, 2.25, 40.44], [1.94, 2.25, 38.81], [0.88, 0.41, 37.18], [0.03, 2.25, 34.15], [2.0, 2.18, 32.14], [0.73, 0.17, 30.84], [3.01, 4.09, 53.35], [-1.23, 4.09, 51.73], [4.06, 2.25, 50.1], [3.0, 4.08, 46.92], [-1.24, 4.09, 45.29], [4.06, 2.25, 43.66], [3.0, 4.08, 40.44], [-1.24, 4.09, 38.81], [4.06, 2.25, 37.18], [2.89, 3.91, 34.14], [-1.27, 4.07, 32.81], [4.43, 2.3, 30.88], [3.01, 0.42, 53.35], [5.13, 0.42, 51.73], [0.88, 4.09, 50.1], [3.0, 0.41, 46.92], [5.12, 0.42, 45.29], [0.88, 4.08, 43.66], [3.0, 0.41, 40.44], [5.12, 0.42, 38.81], [0.88, 4.08, 37.18], [2.95, 0.53, 34.21], [5.15, 0.43, 32.76], [0.49, 4.67, 30.74]], "relaxed_positions_A": [[4.75, 2.77, 7.13], [3.18, 5.47, 7.13], [1.62, 2.77, 7.13], [0.0, 3.42, 7.75], [1.38, 1.04, 7.74], [3.18, 3.67, 7.68], [4.99, 1.04, 7.75], [0.0, 3.69, 9.68], [1.61, 0.91, 9.68], [3.18, 3.67, 9.7], [4.75, 0.91, 9.68], [1.61, 4.58, 10.32], [3.18, 1.86, 10.32], [-1.61, 4.58, 10.31], [0.0, 1.84, 10.34], [1.59, 4.59, 12.27], [3.18, 1.84, 12.27], [-1.59, 4.59, 12.27], [0.0, 1.84, 12.27], [0.0, 0.0, 12.92], [-1.59, 2.75, 12.92], [3.18, 0.0, 12.92], [1.59, 2.75, 12.92], [0.0, 0.0, 14.86], [-1.59, 2.75, 14.86], [3.18, 0.0, 14.86], [1.59, 2.75, 14.86], [1.59, 0.92, 15.51], [0.0, 3.67, 15.51], [4.77, 0.92, 15.51], [3.18, 3.67, 15.51], [1.59, 0.92, 17.46], [0.0, 3.67, 17.46], [4.77, 0.92, 17.46], [3.18, 3.67, 17.46], [3.18, 1.84, 18.11], [1.59, 4.59, 18.11], [0.0, 1.84, 18.11], [-1.59, 4.59, 18.11], [3.18, 1.84, 20.05], [1.59, 4.59, 20.05], [0.0, 1.84, 20.05], [-1.59, 4.59, 20.05], [-1.59, 2.75, 20.7], [0.0, 0.0, 20.7], [1.59, 2.75, 20.7], [3.18, 0.0, 20.7], [-1.59, 2.75, 22.65], [0.0, 0.0, 22.65], [1.59, 2.75, 22.65], [3.18, 0.0, 22.65], [0.0, 3.67, 23.3], [1.59, 0.92, 23.3], [3.18, 3.67, 23.3], [4.77, 0.92, 23.3], [0.01, 3.68, 25.25], [1.58, 0.92, 25.26], [3.19, 3.67, 25.25], [4.77, 0.94, 25.25], [1.61, 4.6, 25.87], [3.17, 1.84, 25.9], [-1.59, 4.59, 25.88], [-0.0, 1.85, 25.9], [1.64, 4.62, 27.8], [3.15, 1.83, 27.87], [-1.58, 4.59, 27.84], [-0.0, 1.88, 27.86], [0.02, 0.04, 28.48], [4.75, 2.76, 28.5], [0.03, 5.49, 28.44], [1.59, 2.8, 28.54], [1.54, 3.25, 30.39], [-0.16, 2.19, 53.49], [1.96, 2.19, 51.87], [0.9, 0.35, 50.24], [-0.16, 2.18, 47.06], [1.96, 2.18, 45.43], [0.9, 0.35, 43.8], [-0.16, 2.18, 40.58], [1.96, 2.18, 38.95], [0.9, 0.35, 37.32], [0.02, 2.17, 34.19], [2.0, 2.15, 32.16], [0.7, 0.13, 30.82], [3.02, 4.02, 53.49], [-1.22, 4.02, 51.87], [4.08, 2.18, 50.24], [3.02, 4.02, 47.06], [-1.22, 4.02, 45.43], [4.08, 2.18, 43.8], [3.02, 4.02, 40.58], [-1.22, 4.02, 38.95], [4.08, 2.18, 37.32], [2.88, 3.87, 34.22], [-1.27, 4.01, 32.9], [4.42, 2.26, 30.87], [3.02, 0.35, 53.49], [5.14, 0.35, 51.87], [0.9, 4.02, 50.24], [3.02, 0.35, 47.06], [5.14, 0.35, 45.43], [0.9, 4.02, 43.8], [3.02, 0.35, 40.58], [5.14, 0.35, 38.95], [0.9, 4.02, 37.32], [2.98, 0.44, 34.29], [5.15, 0.36, 32.8], [0.47, 4.64, 30.75]], "largest_force_eV_per_A": 0.053}, "notes_on_the_results": {"warnings": ["The slab of GaN carries a field, by which its levels are put 1.00 eV lower at the interface than in its middle. The values are less sure for that.", "Alone, the slab of GaN has states deep in its gap, as a face that isn't fully reconstructed does. Its bare levels, the dipole and the work may therefore be far from a real surface's, and so may the line-up where the crystals hardly bond.", "The joined cell has next to no gap in r²SCAN, so the offsets depend on how the states there are filled.", "Alone, the slab of GaN has rearranged, moving an atom of N by 2.0 Å. Its bare levels are that slab's, and the work is measured against it."]}, "run_times": ["structure search with the learned potential PET-MAD and D3 (108 atoms): 319 s on 16 vCPUs (AMD EPYC).", "r²SCAN+rVV10 potentials and edges of a bulk crystal in our DFT code, 2 runs (2 to 3 atoms): 5 to 6 s each on 16 vCPUs (AMD EPYC, Intel Xeon).", "HSE06 band edges of a bulk crystal in our DFT code, 2 runs (2 to 3 atoms): 4 to 6 s each on 16 vCPUs (AMD EPYC).", "r²SCAN+rVV10 relaxation of a slab in our DFT code, 5 runs (36 to 108 atoms): 36 to 817 s each on 16 vCPUs (AMD EPYC, Intel Xeon).", "r²SCAN+rVV10 single point of a slab in our DFT code, 5 runs (36 to 108 atoms): 33 to 291 s each on 16 vCPUs (AMD EPYC, Intel Xeon)."]}